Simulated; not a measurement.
{"series": "Adsorption of the hydrides of C, N, O and F on hydroxylated α-Al₂O₃(0001), with 15.3 bridging OH per nm², beyond DFT", "what_changes": "the element", "about": "These values are gathered from the members' own records, and the series may have further members that aren't given here. A pair of members is compared in the methods that have both. The methods disagree on it if two put it in opposite orders, each by more than any stated margin, and it's otherwise too close to tell if one is within that margin. Signs are counted likewise. A percentage is null where the mean size is within the margin. Agreement between methods doesn't show that they're right.", "quantities": [{"quantity": "adsorption energy, in eV", "methods_and_checks": ["Plane-wave PAW DFT, with one adsorbate in a periodic slab's cell. A learned potential proposed the poses, r²SCAN+rVV10 relaxed the best, and the other functionals took its lowest structure, which they relaxed again on metals and left as it was elsewhere, so another form may be lower in them. Each value is for the lowest structure found in which the adsorbate stays whole, counted from the clean slab and the free adsorbate, and is negative for binding. A member that reacted in every start, or in effect in its lowest structure, is missing. Reactions weren't searched for and no barrier was calculated, so a member with no remark on a lower product may be only metastable too. Members can also differ in their cell, as each one's coverage shows, and unlike surfaces in their slab's thickness and in how fully they're ended. The methods beyond DFT are single points on r²SCAN+rVV10's structures. The RPA takes the whole slab and PBEsol's orbitals, and rSE adds renormalised single excitations. A CCSD(T)-corrected value is RPA+rSE's on the slab, or failing that r²SCAN+rVV10's, plus CCSD(T)'s difference from it on a capped cluster."], "members": [{"member": "CH4", "note": "0.7 per nm²; no bond to the surface; in r²SCAN+rVV10 its class is unchecked against measurements; in RPA+rSE its class is unchecked against measurements", "RPA+rSE": -0.14, "RPA": -0.1, "r²SCAN+rVV10": -0.17, "rev-vdW-DF2": -0.15, "RPBE-D3": -0.2, "HSE06-D3": -0.19, "ωB97M-V": -0.18}, {"member": "NH3", "note": "0.7 per nm²; hydrogen-bonded; in r²SCAN+rVV10 its class is unchecked against measurements; in RPA+rSE its class is unchecked against measurements", "RPA+rSE": -0.5, "RPA": -0.34, "r²SCAN+rVV10": -0.54, "rev-vdW-DF2": -0.51, "RPBE-D3": -0.52, "HSE06-D3": -0.56, "ωB97M-V": -0.47}, {"member": "H2O", "note": "0.7 per nm²; hydrogen-bonded; in r²SCAN+rVV10 its class is unchecked against measurements; in RPA+rSE its class is unchecked against measurements", "RPA+rSE": -0.64, "RPA": -0.49, "r²SCAN+rVV10": -0.7, "rev-vdW-DF2": -0.66, "RPBE-D3": -0.6, "HSE06-D3": -0.68, "ωB97M-V": -0.62}, {"member": "HF", "note": "0.7 per nm²; hydrogen-bonded; in r²SCAN+rVV10 its class is unchecked against measurements; in RPA+rSE its class is unchecked against measurements", "RPA+rSE": -0.86, "RPA": -0.72, "r²SCAN+rVV10": -0.95, "rev-vdW-DF2": -0.9, "RPBE-D3": -0.84, "HSE06-D3": -0.89, "ωB97M-V": -0.84}], "agreement": {"margin": 0.05, "all methods": {"on_each_member's_sign": {"agree": 4, "disagree": 0}, "on_each_pair's_order": {"agree": 6, "disagree": 0}}, "RPA against RPA+rSE": {"on_each_member's_sign": {"agree": 4, "disagree": 0}, "on_each_pair's_order": {"agree": 6, "disagree": 0}, "mean_difference": 0.122, "mean_absolute_difference_as_percent_of_the_mean_size": 22.9, "mean_absolute_difference_in_changes_between_members_as_percent_of_their_mean_size": 16.1}, "r²SCAN+rVV10 against RPA+rSE": {"on_each_member's_sign": {"agree": 4, "disagree": 0}, "on_each_pair's_order": {"agree": 6, "disagree": 0}, "mean_difference": -0.055, "mean_absolute_difference_as_percent_of_the_mean_size": 10.3, "mean_absolute_difference_in_changes_between_members_as_percent_of_their_mean_size": 8.7}, "rev-vdW-DF2 against RPA+rSE": {"on_each_member's_sign": {"agree": 4, "disagree": 0}, "on_each_pair's_order": {"agree": 6, "disagree": 0}, "mean_difference": -0.02, "mean_absolute_difference_as_percent_of_the_mean_size": 3.7, "mean_absolute_difference_in_changes_between_members_as_percent_of_their_mean_size": 4.3}, "RPBE-D3 against RPA+rSE": {"on_each_member's_sign": {"agree": 4, "disagree": 0}, "on_each_pair's_order": {"agree": 6, "disagree": 0}, "mean_difference": -0.005, "mean_absolute_difference_as_percent_of_the_mean_size": 6.5, "mean_absolute_difference_in_changes_between_members_as_percent_of_their_mean_size": 14.8}, "HSE06-D3 against RPA+rSE": {"on_each_member's_sign": {"agree": 4, "disagree": 0}, "on_each_pair's_order": {"agree": 6, "disagree": 0}, "mean_difference": -0.045, "mean_absolute_difference_as_percent_of_the_mean_size": 8.4, "mean_absolute_difference_in_changes_between_members_as_percent_of_their_mean_size": 4.3}, "ωB97M-V against RPA+rSE": {"on_each_member's_sign": {"agree": 4, "disagree": 0}, "on_each_pair's_order": {"agree": 6, "disagree": 0}, "mean_difference": 0.0075, "mean_absolute_difference_as_percent_of_the_mean_size": 5.1, "mean_absolute_difference_in_changes_between_members_as_percent_of_their_mean_size": 9.1}}}]}